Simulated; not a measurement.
{"material": "Cmc2₁ Bi₂SiO₅(100) on P-4m2 AlGaAs₂(112) [zincblende (110)]", "family": "junctions of semiconductors and insulators", "design": {"substrate": "AlGaAs2", "film": "Bi2SiO5", "fit": 1}, "method": "One abrupt interface between two stoichiometric slabs in vacuum, at 0 K, with the film strained to the substrate. Indices are on the axes of each space group's standard setting. Each crystal was relaxed beforehand in r²SCAN+rVV10 in VASP. The learned potential PET-MAD ranked its faces and endings, and with D3 chose the arrangement, and but for magnetic metals and some other magnets set the film's thinning and inner displacements and each slab's far face, which DFT holds as they are. r²SCAN+rVV10 in our DFT code (PAW, 480 eV, dipole correction) relaxed up to 6 Å on each side of the interface, and the same atoms of each slab alone, for up to three pairs of endings. The values are those of the pair with the highest work of separation less the cost of its two cuts, which is the potential's less what the bare slabs gain in DFT. Band edges are those of the unstrained bulk crystals in HSE06, plus any spin–orbit shift, lined up by the atoms' potentials in each slab's middle, and followed to the interface along any field there. The spin–orbit shifts of Bi₂SiO₅ are HSE06's own, on that build. They're how far the whole zone's edges move, against the mean potential, when the coupling is turned on. The spin–orbit shifts of AlGaAs₂ are from r²SCAN in VASP.", "check_against_measurements": {"summary": "The valence offsets were compared with published measurements on 103 pairs, whatever face was measured, and the conduction offsets on 40, many of them derived from measured gaps. They were 0.91 and 0.93 eV off (root mean square). Half of the valence offsets were within 0.38 eV, but 19 missed by over 1 eV, and the worst by 3.9 eV. Sorted afterwards, those with a face that is said to be made neutral by a partly filled plane, or with a warning of a field, did no better than predicting no change, and those with a gap of over 6 eV were about 1.2 eV off. The work and the dipole are unchecked. About a fifth of the library was added after this comparison: most of its magnets, ordered alloys and semimetals, every crystal of over 24 atoms, and those with Pr, Nd or a noble gas.", "properties": {"valence offset": {"bar": "missed, with a mean error in a change of 0.92 eV, against a bar of 0.35 and 1.76 for predicting no change", "least_change_taken_as_resolved": "0.95 eV"}, "conduction offset": {"bar": "missed, with a mean error in a change of 0.70 eV, against a bar of 0.35 and 1.42 for predicting no change", "least_change_taken_as_resolved": "0.95 eV"}}}, "known_limit": "Our DFT code often warns that a k-mesh, which is shifted off Γ, lacks the crystal's symmetry. For 107 bulk crystals with that warning, the HSE06 gaps were within 0.1 eV of VASP's. Its effect on the slabs is untested.", "warnings": ["AlGaAs₂ is a small ordered cell, which stands for a crystal whose mixed atoms are usually disordered. Its gap and band edges may differ from a random one's by a few tenths of an eV.", "Nothing tests how far the two crystals would react in time, or whether this interface could be grown. Other faces, endings or oxygen contents can give very different values."], "caution": "Some of these results are doubtful; see the notes after them.", "substrate": {"formula": "AlGaAs2", "space_group": "P-4m2", "lattice_lengths_A": [3.996, 3.996, 5.672], "face": "(112)", "cells_in_the_ending": 1, "outer_planes_before_relaxing": "AlGaAs₂, AlGaAs₂ at 2.0 Å", "on_the_relaxed_bare_face": "each element's outermost atom lies at a depth of 0.0 Å for As, 0.7 Å for Ga and 0.7 Å for Al", "hse06_gap_eV": 1.75, "r2scan_rvv10_gap_without_spin_orbit_coupling_eV": 1.46, "spin_orbit_coupling_included": true, "bare_ionisation_energy_eV": 5.46, "bare_electron_affinity_eV": 3.72}, "film": {"formula": "Bi2SiO5", "space_group": "Cmc2_1", "lattice_lengths_A": [15.134, 5.467, 5.31], "face": "(100)", "cells_in_the_ending": 1, "outer_planes_before_relaxing": "O₂, Bi₂ at 1.3 Å, O₂ at 2.4 Å (the cut goes through a plane of O₄, and leaves it partly filled, with O₂)", "on_the_relaxed_bare_face": "each element's outermost atom lies at a depth of 0.0 Å for O, 1.1 Å for Bi and 3.6 Å for Si", "note": "The lattice lengths are the unstrained crystal's, and the bare levels the strained film's.", "hse06_gap_eV": 3.65, "r2scan_rvv10_gap_without_spin_orbit_coupling_eV": 3.26, "spin_orbit_coupling_included": true, "bare_ionisation_energy_eV": null, "bare_electron_affinity_eV": null}, "fit": "3 cells of Bi₂SiO₅(100) on 2 of AlGaAs₂(112), with [010] along [1-10], in 90.5 Å² and 232 atoms; the film is strained by +3.4% and +0.5% in the plane and −1.6% along its normal", "values": {"valence_offset_eV": -2.52, "conduction_offset_eV": -0.62, "work_of_separation_J_per_m2": 1.76, "shortest_distance_across_A": 1.82, "interface_dipole_eV": null, "alignment": "staggered (type II), with the lower conduction edge in Bi₂SiO₅ and the higher valence edge in AlGaAs₂"}, "standard_errors": {}, "definitions": {"valence_offset_eV": "The film's valence edge less the substrate's.", "conduction_offset_eV": "The film's conduction edge less the substrate's.", "work_of_separation_J_per_m2": "The energy to part the interface into two relaxed slabs, with the film still strained.", "shortest_distance_across_A": "The shortest distance between an atom of the substrate and one of the film.", "interface_dipole_eV": "How far joining raises the film's levels against the substrate's, from where a common vacuum level puts them."}, "search": ["the learned potential PET-MAD, with D3's dispersion, relaxed 32 placings, and has a work of separation of 1.70 J/m² for this one", "AlGaAs₂ ends, before relaxing and in one cell of its face, in AlGaAs₂, AlGaAs₂ at 2.0 Å", "Bi₂SiO₅ ends, before relaxing and in one cell of its face, in O₂, Bi₂ at 1.3 Å, O₂ at 2.4 Å (the cut goes through a plane of O₄, and leaves it partly filled, with O₂)", "AlGaAs₂'s indices are on its ordered cell's axes, and its (112) is the (110) face of its parent zincblende"], "other_endings": [], "bonding": "shortest distance across 1.82 Å (O–Al, the film's atom first); contacts within 1.17 times their covalent radii and 0.7 Å of both atoms' shortest: O–Al 4.4 per nm² at 1.82–1.86 Å, O–Ga 2.2 per nm² at 1.90–1.91 Å, Bi–As 4.4 per nm² at 2.81–2.92 Å", "structure": {"cell_A": [[5.651, 0.0, 0.0], [0.0, 16.013, 0.0], [0.0, 0.0, 57.6]], "symbols": "As Ga Al As As Ga Al As As Ga Al As As Ga Al As As Ga Al As As Ga Al As As Ga Al As As Ga Al As As Ga Al As As Ga Al As As Ga Al As As Ga Al As As Ga Al As As Ga Al As As Ga Al As As Ga Al As As Ga Al As As Ga Al As As Ga Al As As Ga Al As As Ga Al As As Ga Al As O O Bi Bi O O Si Si O O O O Bi Bi O O O O Bi Bi O O Si Si O O O O Bi Bi O O O O Bi Bi O O Si Si O O O O Bi Bi O O O O Bi Bi O O Si Si O O O O Bi Bi O O O O Bi Bi O O Si Si O O O O Bi Bi O O O O Bi Bi O O Si Si O O O O Bi Bi O O O O Bi Bi O O Si Si O O O O Bi Bi O O O O Bi Bi O O Si Si O O O O Bi Bi O O O O Bi Bi O O Si Si O O O O Bi Bi O O", "substrate_atoms": 88, "positions_from_the_learned_potential_A": [[4.04, 1.96, 6.86], [5.23, 3.95, 7.54], [5.23, 7.97, 7.53], [4.07, 5.96, 6.87], [1.42, 7.96, 9.1], [2.84, 1.95, 9.02], [2.84, 5.96, 8.99], [1.42, 3.96, 9.12], [4.21, 5.95, 11.06], [5.63, 7.95, 11.11], [5.64, 3.96, 11.11], [4.22, 1.96, 11.08], [1.41, 3.95, 13.09], [2.83, 5.95, 13.09], [2.83, 1.95, 13.09], [1.41, 7.96, 13.09], [4.24, 1.96, 15.09], [0.0, 3.96, 15.09], [0.0, 7.96, 15.09], [4.24, 5.96, 15.1], [1.41, 7.97, 17.09], [2.83, 1.96, 17.09], [2.83, 5.97, 17.09], [1.41, 3.97, 17.1], [4.24, 5.97, 19.09], [0.0, 7.98, 19.1], [0.0, 3.97, 19.1], [4.24, 1.97, 19.1], [1.41, 3.98, 21.1], [2.83, 5.98, 21.1], [2.83, 1.98, 21.1], [1.41, 7.99, 21.1], [4.24, 1.97, 23.09], [0.01, 3.97, 23.12], [5.64, 7.96, 23.07], [4.24, 5.98, 23.11], [1.41, 7.93, 25.04], [2.88, 2.01, 25.15], [2.86, 5.94, 25.14], [1.47, 3.97, 25.08], [4.29, 5.82, 27.1], [5.53, 15.97, 26.93], [0.39, 3.95, 27.27], [4.29, 2.12, 27.15], [4.04, 9.97, 6.86], [5.23, 11.96, 7.54], [5.23, 15.98, 7.53], [4.07, 13.96, 6.87], [1.42, 15.96, 9.1], [2.84, 9.96, 9.02], [2.84, 13.97, 8.99], [1.42, 11.97, 9.12], [4.21, 13.96, 11.06], [5.63, 15.96, 11.11], [5.64, 11.97, 11.11], [4.22, 9.97, 11.08], [1.41, 11.96, 13.09], [2.83, 13.96, 13.09], [2.83, 9.96, 13.09], [1.41, 15.96, 13.09], [4.24, 9.96, 15.09], [0.0, 11.97, 15.09], [0.0, 15.97, 15.09], [4.24, 13.97, 15.1], [1.41, 15.97, 17.09], [2.83, 9.97, 17.09], [2.83, 13.97, 17.09], [1.41, 11.98, 17.1], [4.24, 13.98, 19.09], [5.65, 15.98, 19.1], [0.0, 11.98, 19.1], [4.24, 9.98, 19.1], [1.41, 11.99, 21.1], [2.83, 13.99, 21.1], [2.83, 9.99, 21.1], [1.41, 15.99, 21.1], [4.23, 9.96, 23.08], [5.61, 11.98, 23.1], [0.0, 16.0, 23.08], [4.23, 14.01, 23.1], [1.42, 0.01, 25.05], [2.78, 9.96, 25.05], [2.78, 14.0, 25.06], [1.4, 11.98, 25.09], [4.17, 13.92, 27.03], [5.54, 7.98, 26.93], [0.37, 11.93, 27.3], [4.17, 10.03, 27.03], [1.61, 2.36, 50.74], [0.75, 15.71, 50.74], [2.15, 4.03, 49.67], [0.21, 1.36, 49.66], [1.94, 0.91, 48.32], [0.43, 3.58, 48.32], [4.99, 3.73, 47.13], [3.02, 1.06, 47.13], [4.12, 15.82, 47.29], [3.89, 2.48, 47.28], [0.02, 3.66, 45.67], [2.34, 0.98, 45.67], [5.59, 1.4, 44.63], [2.37, 4.08, 44.65], [1.09, 15.94, 43.36], [1.24, 2.59, 43.36], [4.07, 2.59, 43.39], [3.92, 15.94, 43.4], [5.19, 4.09, 42.1], [2.77, 1.4, 42.12], [4.99, 0.97, 41.02], [2.99, 3.65, 41.03], [2.16, 3.75, 39.65], [0.18, 1.09, 39.65], [1.29, 15.84, 39.65], [1.03, 2.51, 39.65], [2.98, 3.65, 38.28], [5.0, 0.97, 38.28], [2.77, 1.4, 37.18], [5.19, 4.08, 37.2], [3.91, 15.94, 35.91], [4.07, 2.59, 35.91], [1.25, 2.59, 35.95], [1.09, 15.94, 35.95], [2.36, 4.09, 34.65], [5.59, 1.4, 34.68], [2.2, 0.88, 33.4], [0.18, 3.66, 33.61], [5.04, 3.75, 32.21], [3.12, 1.07, 32.1], [4.2, 15.81, 32.0], [4.0, 2.46, 32.21], [0.29, 3.68, 30.88], [2.37, 1.12, 30.66], [0.42, 1.58, 29.86], [2.98, 4.07, 29.01], [1.06, 15.97, 28.41], [1.32, 2.73, 28.33], [1.61, 13.04, 50.74], [0.75, 10.37, 50.74], [2.15, 14.7, 49.67], [0.21, 12.03, 49.66], [1.94, 11.59, 48.32], [0.43, 14.26, 48.32], [4.99, 14.41, 47.13], [3.02, 11.74, 47.13], [4.12, 10.48, 47.29], [3.89, 13.15, 47.28], [0.02, 14.34, 45.67], [2.34, 11.66, 45.67], [5.59, 12.08, 44.63], [2.37, 14.75, 44.65], [1.09, 10.6, 43.36], [1.24, 13.27, 43.36], [4.07, 13.27, 43.39], [3.92, 10.6, 43.4], [5.19, 14.76, 42.1], [2.77, 12.08, 42.12], [4.99, 11.65, 41.02], [2.99, 14.32, 41.03], [2.16, 14.43, 39.65], [0.18, 11.76, 39.65], [1.29, 10.51, 39.65], [1.03, 13.19, 39.65], [2.98, 14.33, 38.28], [5.0, 11.64, 38.28], [2.77, 12.08, 37.18], [5.19, 14.75, 37.2], [3.91, 10.6, 35.91], [4.07, 13.27, 35.91], [1.25, 13.27, 35.95], [1.09, 10.6, 35.95], [2.36, 14.76, 34.65], [5.59, 12.08, 34.68], [2.11, 11.59, 33.38], [0.11, 14.44, 33.69], [5.05, 14.43, 32.26], [3.14, 11.73, 32.18], [4.2, 10.47, 32.17], [3.99, 13.14, 32.29], [0.41, 14.13, 31.03], [2.48, 11.77, 30.68], [0.42, 12.01, 30.29], [2.47, 14.62, 29.14], [1.0, 10.69, 28.48], [1.02, 13.13, 28.54], [1.61, 7.7, 50.74], [0.75, 5.04, 50.74], [2.15, 9.37, 49.67], [0.21, 6.7, 49.66], [1.94, 6.25, 48.32], [0.43, 8.92, 48.32], [4.99, 9.07, 47.13], [3.02, 6.4, 47.13], [4.12, 5.14, 47.29], [3.89, 7.81, 47.28], [0.02, 9.0, 45.67], [2.34, 6.32, 45.67], [5.59, 6.74, 44.63], [2.37, 9.42, 44.65], [1.09, 5.26, 43.36], [1.24, 7.93, 43.36], [4.07, 7.93, 43.39], [3.92, 5.27, 43.4], [5.19, 9.42, 42.1], [2.77, 6.74, 42.12], [4.99, 6.31, 41.02], [2.99, 8.98, 41.03], [2.16, 9.09, 39.65], [0.18, 6.42, 39.65], [1.29, 5.17, 39.65], [1.03, 7.85, 39.65], [2.98, 8.99, 38.28], [5.0, 6.31, 38.28], [2.77, 6.74, 37.18], [5.19, 9.42, 37.2], [3.91, 5.26, 35.91], [4.07, 7.93, 35.91], [1.25, 7.93, 35.95], [1.09, 5.27, 35.95], [2.36, 9.42, 34.65], [5.59, 6.74, 34.68], [2.08, 6.23, 33.39], [0.18, 8.98, 33.61], [5.04, 9.02, 32.21], [3.07, 6.4, 32.14], [4.16, 5.15, 32.17], [3.91, 7.81, 32.28], [0.26, 8.85, 30.88], [2.42, 6.4, 30.65], [0.43, 6.55, 29.88], [2.49, 9.38, 29.14], [1.24, 5.18, 28.36], [1.14, 7.89, 28.38]], "relaxed_positions_A": [[4.04, 1.96, 6.86], [5.23, 3.95, 7.54], [5.23, 7.97, 7.53], [4.07, 5.96, 6.87], [1.42, 7.96, 9.1], [2.84, 1.95, 9.02], [2.84, 5.96, 8.99], [1.42, 3.96, 9.12], [4.21, 5.95, 11.06], [5.63, 7.95, 11.11], [5.64, 3.96, 11.11], [4.22, 1.96, 11.08], [1.41, 3.95, 13.09], [2.83, 5.95, 13.09], [2.83, 1.95, 13.09], [1.41, 7.96, 13.09], [4.24, 1.96, 15.09], [0.0, 3.96, 15.09], [0.0, 7.96, 15.09], [4.24, 5.96, 15.1], [1.41, 7.97, 17.09], [2.83, 1.96, 17.09], [2.83, 5.97, 17.09], [1.41, 3.97, 17.1], [4.24, 5.97, 19.09], [0.0, 7.98, 19.1], [0.0, 3.97, 19.1], [4.24, 1.97, 19.1], [1.41, 3.98, 21.1], [2.83, 5.98, 21.1], [2.83, 1.98, 21.1], [1.41, 7.99, 21.1], [4.25, 1.95, 23.09], [0.01, 3.96, 23.11], [5.66, 7.95, 23.09], [4.25, 5.97, 23.11], [1.42, 7.91, 25.08], [2.87, 1.97, 25.12], [2.88, 5.92, 25.14], [1.49, 3.95, 25.05], [4.35, 5.73, 27.11], [5.51, 15.88, 26.98], [0.46, 3.9, 27.24], [4.34, 2.11, 27.09], [4.04, 9.97, 6.86], [5.23, 11.96, 7.54], [5.23, 15.98, 7.53], [4.07, 13.96, 6.87], [1.42, 15.96, 9.1], [2.84, 9.96, 9.02], [2.84, 13.97, 8.99], [1.42, 11.97, 9.12], [4.21, 13.96, 11.06], [5.63, 15.96, 11.11], [5.64, 11.97, 11.11], [4.22, 9.97, 11.08], [1.41, 11.96, 13.09], [2.83, 13.96, 13.09], [2.83, 9.96, 13.09], [1.41, 15.96, 13.09], [4.24, 9.96, 15.09], [0.0, 11.97, 15.09], [0.0, 15.97, 15.09], [4.24, 13.97, 15.1], [1.41, 15.97, 17.09], [2.83, 9.97, 17.09], [2.83, 13.97, 17.09], [1.41, 11.98, 17.1], [4.24, 13.98, 19.09], [5.65, 15.98, 19.1], [0.0, 11.98, 19.1], [4.24, 9.98, 19.1], [1.41, 11.99, 21.1], [2.83, 13.99, 21.1], [2.83, 9.99, 21.1], [1.41, 15.99, 21.1], [4.23, 9.95, 23.1], [5.61, 11.97, 23.09], [0.0, 15.98, 23.09], [4.22, 13.98, 23.1], [1.4, -0.02, 25.09], [2.79, 9.95, 25.08], [2.78, 13.96, 25.09], [1.38, 11.95, 25.09], [4.14, 13.86, 27.09], [5.55, 7.96, 26.98], [0.38, 11.89, 27.3], [4.16, 9.98, 27.09], [1.61, 2.47, 50.71], [0.75, 15.81, 50.71], [2.15, 4.13, 49.64], [0.21, 1.46, 49.64], [1.94, 1.02, 48.29], [0.43, 3.68, 48.29], [4.99, 3.83, 47.1], [3.02, 1.16, 47.1], [4.12, 15.92, 47.26], [3.89, 2.58, 47.25], [0.02, 3.77, 45.64], [2.34, 1.08, 45.64], [5.59, 1.5, 44.6], [2.37, 4.18, 44.62], [1.09, 16.04, 43.33], [1.24, 2.69, 43.33], [4.07, 2.69, 43.36], [3.92, 16.04, 43.37], [5.19, 4.19, 42.07], [2.77, 1.5, 42.09], [4.99, 1.07, 40.99], [2.99, 3.75, 41.0], [2.16, 3.85, 39.62], [0.18, 1.19, 39.62], [1.29, 15.95, 39.62], [1.04, 2.61, 39.62], [2.98, 3.75, 38.25], [5.0, 1.07, 38.25], [2.77, 1.5, 37.16], [5.19, 4.18, 37.17], [3.91, 16.04, 35.88], [4.07, 2.69, 35.88], [1.25, 2.69, 35.92], [1.09, 16.04, 35.92], [2.36, 4.19, 34.62], [5.59, 1.5, 34.65], [2.2, 0.99, 33.4], [0.24, 3.72, 33.53], [5.03, 3.85, 32.17], [3.13, 1.15, 32.1], [4.21, 15.9, 32.03], [4.01, 2.54, 32.2], [0.18, 3.85, 30.77], [2.39, 1.18, 30.65], [0.45, 1.53, 29.82], [3.08, 3.9, 28.99], [1.04, 15.92, 28.46], [1.35, 2.67, 28.32], [1.61, 13.14, 50.71], [0.75, 10.47, 50.71], [2.15, 14.8, 49.64], [0.21, 12.14, 49.64], [1.94, 11.69, 48.29], [0.43, 14.36, 48.29], [4.99, 14.51, 47.1], [3.02, 11.84, 47.1], [4.12, 10.58, 47.26], [3.89, 13.25, 47.25], [0.02, 14.44, 45.64], [2.34, 11.76, 45.64], [5.59, 12.18, 44.6], [2.37, 14.86, 44.62], [1.09, 10.7, 43.33], [1.24, 13.37, 43.33], [4.07, 13.37, 43.36], [3.92, 10.71, 43.37], [5.19, 14.86, 42.07], [2.77, 12.18, 42.09], [4.99, 11.75, 40.99], [2.99, 14.42, 41.0], [2.16, 14.53, 39.62], [0.18, 11.86, 39.62], [1.29, 10.61, 39.62], [1.04, 13.29, 39.62], [2.98, 14.43, 38.25], [5.0, 11.75, 38.25], [2.77, 12.18, 37.16], [5.19, 14.86, 37.17], [3.91, 10.7, 35.88], [4.07, 13.37, 35.88], [1.25, 13.37, 35.92], [1.09, 10.71, 35.92], [2.36, 14.86, 34.62], [5.59, 12.18, 34.65], [2.02, 11.73, 33.45], [0.11, 14.49, 33.67], [5.03, 14.48, 32.23], [3.04, 11.85, 32.23], [4.08, 10.58, 32.35], [3.9, 13.25, 32.32], [0.33, 14.14, 30.99], [2.38, 11.8, 30.74], [0.31, 11.85, 30.27], [2.4, 14.49, 29.23], [1.01, 10.65, 28.49], [0.98, 13.08, 28.54], [1.61, 7.8, 50.71], [0.75, 5.14, 50.71], [2.15, 9.47, 49.64], [0.21, 6.8, 49.64], [1.94, 6.35, 48.29], [0.43, 9.02, 48.29], [4.99, 9.17, 47.1], [3.02, 6.5, 47.1], [4.12, 5.25, 47.26], [3.89, 7.92, 47.25], [0.02, 9.1, 45.64], [2.34, 6.42, 45.64], [5.59, 6.84, 44.6], [2.37, 9.52, 44.62], [1.09, 5.36, 43.33], [1.24, 8.03, 43.33], [4.07, 8.03, 43.36], [3.92, 5.37, 43.37], [5.19, 9.53, 42.07], [2.77, 6.84, 42.09], [4.99, 6.41, 40.99], [2.99, 9.09, 41.0], [2.16, 9.19, 39.62], [0.18, 6.53, 39.62], [1.29, 5.27, 39.62], [1.04, 7.95, 39.62], [2.98, 9.09, 38.25], [5.0, 6.41, 38.25], [2.77, 6.84, 37.16], [5.19, 9.52, 37.17], [3.91, 5.36, 35.88], [4.07, 8.03, 35.88], [1.25, 8.03, 35.92], [1.09, 5.37, 35.92], [2.36, 9.53, 34.62], [5.59, 6.84, 34.65], [2.15, 6.43, 33.42], [0.17, 9.06, 33.62], [5.03, 9.21, 32.23], [3.11, 6.52, 32.14], [4.15, 5.24, 32.23], [4.02, 7.9, 32.15], [0.26, 9.41, 30.91], [2.41, 6.47, 30.67], [0.46, 6.29, 29.82], [2.45, 9.3, 29.22], [1.34, 5.11, 28.34], [1.12, 7.84, 28.44]], "largest_force_eV_per_A": 0.066}, "notes_on_the_results": {"warnings": ["Bi₂SiO₅'s bare levels, and so the dipole, are those of its partly filled plane, and may be far from a real surface's. So may the line-up, where the crystals hardly bond.", "The crystals have begun to react or mix, and the values include that. These atoms have lost at least half of their shortest bonds to their own crystal, and are bonded to the other: 1 Bi of Bi₂SiO₅ (from O to As).", "The comparison with measurements had no search of the whole zone, and took every spin–orbit shift from r²SCAN, so it doesn't test how the edges of Bi₂SiO₅ are found here."], "why_null": "Values of bare_ionisation_energy_eV, bare_electron_affinity_eV and interface_dipole_eV that aren't known to be sound are left out."}, "run_times": ["structure search with the learned potential PET-MAD and D3 (232 atoms): 878 s on 16 vCPUs (AMD EPYC).", "r²SCAN+rVV10 potentials and edges of a bulk crystal in our DFT code, 2 runs (4 to 16 atoms): 6 to 7 s each on 16 vCPUs (AMD EPYC, Intel Xeon).", "HSE06 band edges of a bulk crystal in our DFT code, 2 runs (4 to 16 atoms): 9 to 21 s each on 16 vCPUs (AMD EPYC).", "r²SCAN+rVV10 relaxation of a slab in our DFT code, 3 runs (88 to 232 atoms): 97 to 1,769 s each on 16 vCPUs (AMD EPYC, Intel Xeon).", "r²SCAN+rVV10 single point of a slab in our DFT code, 3 runs (88 to 232 atoms): 90 to 783 s each on 16 vCPUs (AMD EPYC, Intel Xeon).", "HSE06 band edges of AlGaAs₂, at listed points and over the zone, in our DFT code (4 atoms): 11 s on 16 vCPUs (AMD EPYC).", "HSE06 band edges of Bi₂SiO₅, at listed points and over the zone, in our DFT code (16 atoms): 19 s on 16 vCPUs (AMD EPYC).", "HSE06 band edges of Bi₂SiO₅ over the zone, without and with spin–orbit coupling, each started from r²SCAN, in our DFT code (16 atoms): 125 s on 16 vCPUs (Intel Xeon)."]}